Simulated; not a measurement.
{"material": "Fm-3m LaSe(100) on R-3m SnSb₂Te₄(0001)", "family": "metals on semiconductors and insulators", "design": {"substrate": "SnSb2Te4", "film": "LaSe", "fit": 1}, "method": "One abrupt interface between two stoichiometric slabs in vacuum, at 0 K, with the film strained to the substrate. Indices are on the axes of each space group's standard setting. Each crystal was relaxed beforehand in r²SCAN+rVV10 in VASP. The learned potential PET-MAD ranked its faces and endings, and with D3 chose the arrangement, and but for magnetic metals and some other magnets set the film's thinning and inner displacements and each slab's far face, which DFT holds as they are. r²SCAN+rVV10 in our DFT code (PAW, 480 eV, dipole correction) relaxed up to 6 Å on each side of the interface, and the same atoms of each slab alone, for up to three pairs of endings. The values are those of the pair with the highest work of separation less the cost of its two cuts, which is the potential's less what the bare slabs gain in DFT. Band edges are those of the unstrained bulk crystals in HSE06, plus any spin–orbit shift from r²SCAN in VASP, lined up by the atoms' potentials in each slab's middle, and followed to the interface along any field there.", "check_against_measurements": {"summary": "The barriers were compared with published measurements on 249 pairs, whatever face was measured and with a pair's two barriers related by its measured gap, and were 0.45 eV off for electrons and 0.53 for holes (root mean square), with the largest misses on wide gaps. Their differences between two substrates under one metal beat predicting none, though for electrons only narrowly without the gaps of over 5 eV, but those between two metals on one substrate didn't: they were 0.44 eV off against 0.38, though 70% of those measured at 0.2 eV or more had the right sign. The works were compared with those of 62 pairs, mostly from liquid drops on ceramics or glass and then raised by 28% (the median by which the solid metals' calculated surface energies exceed their liquids' measured surface tensions), and were 0.76 J/m² too high on average, most of all on nitrides, SiC and diamond, and their differences were worse than predicting none (1.04 against 0.54 J/m²). The dipole is unchecked. Where two metals' barriers were calculated to differ by 0.65 eV or more, the measured difference was typically a third of that, so a ranking of metals is the calculation's, and may not hold in real contacts. The 25 electron barriers that were calculated at 0.6 eV or less, with 1.5 eV or more for holes, were 0.5 eV too low on average. About a fifth of the library was added after this comparison: most of its magnets, ordered alloys and semimetals, every crystal of over 24 atoms, and those with Pr, Nd or a noble gas. Eleven electron barriers with those metals, seven of them Cr's, were then 0.77 eV off, or 0.43 without Cr on BN, which was 2.2 eV too low. Three more were stopped unfinished.", "properties": {"electron barrier": {"bar": "missed, with an error in a change of substrate of 0.63 eV, against a bar of 0.40 and 1.31 for predicting no change", "least_change_taken_as_resolved": "0.65 eV"}, "hole barrier": {"bar": "missed, with an error in a change of substrate of 0.80 eV, against a bar of 0.40 and 1.71 for predicting no change", "least_change_taken_as_resolved": "0.8 eV"}}, "failed": {"a barrier's change between two metals on one substrate": "an error of 0.44 eV, against a bar of 0.40 and 0.38 for predicting no change", "work of separation": "an error in a change of 1.04 J/m², against a bar of 0.45 and 0.54 for predicting no change"}}, "known_limit": "Against measurements of liquid metals on crystals with a gap, this method's works of separation did worse than predicting no change. They are those of ideal, clean faces, and can be many times the measured ones, above all on diamond, SiC and nitrides. Our DFT code often warns that a k-mesh, which is shifted off Γ, lacks the crystal's symmetry. For 107 bulk crystals with that warning, the HSE06 gaps were within 0.1 eV of VASP's. Its effect on the slabs is untested.", "warnings": ["Spin–orbit coupling may close or invert SnSb₂Te₄'s gap, which these edges don't allow for, so they may be out by a few tenths of an eV.", "Nothing tests how far the two crystals would react in time, or whether this interface could be grown. Other faces, endings or oxygen contents can give very different values."], "caution": "Some of these results are doubtful; see the notes after them.", "substrate": {"formula": "SnSb2Te4", "space_group": "R-3m", "lattice_lengths_A": [4.333, 4.333, 42.31], "face": "(0001)", "cells_in_the_ending": 1, "outer_planes_before_relaxing": "Te, Sb at 1.7 Å", "on_the_relaxed_bare_face": "each element's outermost atom lies at a depth of 0.0 Å for Te, 1.7 Å for Sb and 5.5 Å for Sn", "hse06_gap_eV": 0.22, "r2scan_rvv10_gap_without_spin_orbit_coupling_eV": 0.43, "spin_orbit_coupling_included": true, "bare_ionisation_energy_eV": 4.8, "bare_electron_affinity_eV": 4.58}, "film": {"formula": "LaSe", "space_group": "Fm-3m", "lattice_lengths_A": [6.083, 6.083, 6.083], "face": "(100)", "cells_in_the_ending": 1, "outer_planes_before_relaxing": "LaSe, LaSe at 3.0 Å", "on_the_relaxed_bare_face": "each element's outermost atom lies at a depth of 0.0 Å for Se and 0.3 Å for La", "note": "The lattice lengths are the unstrained crystal's, and the bare levels the strained film's.", "bare_work_function_eV": 2.22}, "fit": "5 cells of LaSe(100) on 6 of SnSb₂Te₄(0001), with [011] along [1-210], in 97.6 Å² and 124 atoms; the film is strained by +4.7% and +0.7% in the plane and −0.8% along its normal", "values": {"electron_barrier_eV": -0.4, "hole_barrier_eV": 0.62, "work_of_separation_J_per_m2": 0.77, "shortest_distance_across_A": 3.24, "interface_dipole_eV": -1.96}, "standard_errors": {"electron_barrier_eV": 0.4, "hole_barrier_eV": 0.4, "interface_dipole_eV": 0.4}, "definitions": {"electron_barrier_eV": "The substrate's conduction edge less the Fermi level.", "hole_barrier_eV": "The Fermi level less the substrate's valence edge.", "work_of_separation_J_per_m2": "The energy to part the interface into two relaxed slabs, with the film still strained.", "shortest_distance_across_A": "The shortest distance between an atom of the substrate and one of the film.", "interface_dipole_eV": "How far joining raises the film's levels against the substrate's, from where a common vacuum level puts them.", "standard_errors": "Rough allowances for tied endings, a field in a slab, charge in r²SCAN's bands or a semimetal's gap on the k-mesh. They aren't statistical, and leave out the method's own error."}, "search": ["the learned potential PET-MAD, with D3's dispersion, relaxed 32 placings, and has a work of separation of 1.01 J/m² for this one", "SnSb₂Te₄ ends, before relaxing and in one cell of its face, in Te, Sb at 1.7 Å", "LaSe ends, before relaxing and in one cell of its face, in LaSe, LaSe at 3.0 Å"], "other_endings": [], "bonding": "shortest distance across 3.24 Å (La–Te, the film's atom first); contacts within 1.17 times their covalent radii and 0.7 Å of both atoms' shortest: La–Te 10.3 per nm² at 3.24–3.59 Å", "structure": {"cell_A": [[4.333, 0.0, 0.0], [0.0, 22.515, 0.0], [0.0, 0.0, 51.2]], "symbols": "Te Sb Te Sn Te Sb Te Te Sb Te Sn Te Sb Te Te Sb Te Sn Te Sb Te Te Sb Te Sn Te Sb Te Te Sb Te Sn Te Sb Te Te Sb Te Sn Te Sb Te Te Sb Te Sn Te Sb Te Te Sb Te Sn Te Sb Te Te Sb Te Sn Te Sb Te Te Sb Te Sn Te Sb Te Te Sb Te Sn Te Sb Te Te Sb Te Sn Te Sb Te La Se La Se La Se La Se La Se La Se La Se La Se La Se La Se La Se La Se La Se La Se La Se La Se La Se La Se La Se La Se", "substrate_atoms": 84, "positions_from_the_learned_potential_A": [[2.17, 1.25, 6.86], [0.0, 0.01, 8.53], [4.33, 2.5, 10.51], [2.17, 1.25, 12.38], [0.0, 0.0, 14.26], [4.33, 2.5, 16.24], [2.17, 1.25, 17.9], [0.0, 0.0, 20.97], [0.0, 2.5, 22.63], [2.17, 1.25, 24.6], [0.0, 0.0, 26.49], [4.33, 2.53, 28.57], [2.16, 1.29, 30.44], [2.16, 3.73, 32.28], [0.0, 5.01, 6.86], [2.17, 3.76, 8.53], [2.16, 6.26, 10.51], [0.0, 5.0, 12.38], [2.17, 3.75, 14.26], [2.17, 6.25, 16.24], [4.33, 5.0, 17.9], [2.17, 3.75, 20.97], [2.17, 6.25, 22.63], [4.33, 5.0, 24.6], [2.17, 3.75, 26.49], [2.16, 6.31, 28.61], [4.33, 5.05, 30.35], [4.33, 7.61, 32.09], [2.17, 8.76, 6.86], [0.0, 7.51, 8.53], [4.33, 10.01, 10.51], [2.17, 8.76, 12.38], [0.0, 7.5, 14.26], [4.33, 10.01, 16.24], [2.17, 8.76, 17.9], [0.0, 7.5, 20.97], [0.0, 10.01, 22.63], [2.17, 8.76, 24.6], [4.33, 7.5, 26.49], [4.33, 10.03, 28.5], [2.17, 8.89, 30.43], [2.18, 11.58, 32.13], [0.0, 12.51, 6.86], [2.17, 11.26, 8.53], [2.16, 13.76, 10.51], [0.0, 12.51, 12.38], [2.17, 11.26, 14.26], [2.17, 13.76, 16.24], [4.33, 12.51, 17.9], [2.17, 11.26, 20.97], [2.17, 13.76, 22.63], [4.33, 12.51, 24.6], [2.17, 11.26, 26.49], [2.16, 13.73, 28.36], [4.31, 12.59, 30.18], [0.01, 15.02, 32.12], [2.17, 16.26, 6.86], [0.0, 15.02, 8.53], [4.33, 17.51, 10.51], [2.17, 16.26, 12.38], [0.0, 15.01, 14.26], [4.33, 17.51, 16.24], [2.17, 16.26, 17.9], [0.0, 15.01, 20.97], [0.0, 17.51, 22.63], [2.17, 16.26, 24.6], [4.33, 15.01, 26.49], [4.33, 17.5, 28.49], [2.17, 16.22, 30.34], [2.16, 18.41, 32.22], [0.0, 20.02, 6.86], [2.17, 18.77, 8.53], [2.16, 21.27, 10.51], [0.0, 20.01, 12.38], [2.17, 18.76, 14.26], [2.17, 21.26, 16.24], [4.33, 20.01, 17.9], [2.17, 18.76, 20.97], [2.17, 21.26, 22.63], [4.33, 20.01, 24.6], [2.17, 18.76, 26.49], [2.16, 21.23, 28.63], [4.32, 19.96, 30.35], [4.33, 22.44, 32.1], [2.14, 15.03, 44.07], [4.31, 17.28, 44.34], [4.31, 17.28, 41.23], [2.14, 15.03, 41.2], [2.15, 15.03, 38.19], [4.31, 17.27, 38.03], [4.32, 17.29, 34.64], [2.15, 15.02, 35.21], [2.14, 10.53, 44.07], [4.31, 12.78, 44.34], [4.31, 12.78, 41.23], [2.14, 10.53, 41.2], [2.14, 10.55, 38.26], [4.31, 12.79, 38.03], [4.32, 12.75, 34.57], [2.13, 10.43, 35.31], [2.14, 6.02, 44.07], [4.31, 8.27, 44.34], [4.31, 8.28, 41.23], [2.14, 6.02, 41.2], [2.14, 6.01, 38.25], [4.31, 8.27, 38.2], [4.3, 8.24, 35.18], [2.14, 6.02, 35.26], [2.14, 1.52, 44.07], [4.31, 3.77, 44.34], [4.31, 3.77, 41.23], [2.14, 1.52, 41.2], [2.15, 1.54, 38.26], [4.31, 3.77, 38.07], [4.32, 3.76, 34.82], [2.15, 1.51, 35.28], [2.14, 19.53, 44.07], [4.31, 21.78, 44.34], [4.31, 21.78, 41.23], [2.14, 19.53, 41.2], [2.15, 19.51, 38.26], [4.31, 21.79, 38.2], [4.31, 21.82, 35.2], [2.15, 19.64, 35.31]], "relaxed_positions_A": [[2.17, 1.25, 6.86], [0.0, 0.01, 8.53], [4.33, 2.5, 10.51], [2.17, 1.25, 12.38], [0.0, 0.0, 14.26], [4.33, 2.5, 16.24], [2.17, 1.25, 17.9], [0.0, 0.0, 20.97], [0.0, 2.5, 22.63], [2.17, 1.25, 24.6], [0.0, 0.0, 26.49], [4.33, 2.48, 28.46], [2.16, 1.32, 30.37], [2.16, 3.73, 32.17], [0.0, 5.01, 6.86], [2.17, 3.76, 8.53], [2.16, 6.26, 10.51], [0.0, 5.0, 12.38], [2.17, 3.75, 14.26], [2.17, 6.25, 16.24], [4.33, 5.0, 17.9], [2.17, 3.75, 20.97], [2.17, 6.25, 22.63], [4.33, 5.0, 24.6], [2.17, 3.75, 26.49], [2.16, 6.26, 28.45], [4.33, 5.1, 30.23], [4.33, 7.65, 31.91], [2.17, 8.76, 6.86], [0.0, 7.51, 8.53], [4.33, 10.01, 10.51], [2.17, 8.76, 12.38], [0.0, 7.5, 14.26], [4.33, 10.01, 16.24], [2.17, 8.76, 17.9], [0.0, 7.5, 20.97], [0.0, 10.01, 22.63], [2.17, 8.76, 24.6], [4.33, 7.5, 26.49], [4.33, 9.95, 28.32], [2.17, 9.02, 30.38], [2.2, 11.86, 32.36], [0.0, 12.51, 6.86], [2.17, 11.26, 8.53], [2.16, 13.76, 10.51], [0.0, 12.51, 12.38], [2.17, 11.26, 14.26], [2.17, 13.76, 16.24], [4.33, 12.51, 17.9], [2.17, 11.26, 20.97], [2.17, 13.76, 22.63], [4.33, 12.51, 24.6], [2.17, 11.26, 26.49], [2.17, 13.7, 28.39], [4.29, 12.58, 30.28], [0.0, 15.03, 32.02], [2.17, 16.26, 6.86], [0.0, 15.02, 8.53], [4.33, 17.51, 10.51], [2.17, 16.26, 12.38], [0.0, 15.01, 14.26], [4.33, 17.51, 16.24], [2.17, 16.26, 17.9], [0.0, 15.01, 20.97], [0.0, 17.51, 22.63], [2.17, 16.26, 24.6], [4.33, 15.01, 26.49], [4.34, 17.52, 28.39], [2.16, 16.28, 30.37], [2.16, 18.36, 32.32], [0.0, 20.02, 6.86], [2.17, 18.77, 8.53], [2.16, 21.27, 10.51], [0.0, 20.01, 12.38], [2.17, 18.76, 14.26], [2.17, 21.26, 16.24], [4.33, 20.01, 17.9], [2.17, 18.76, 20.97], [2.17, 21.26, 22.63], [4.33, 20.01, 24.6], [2.17, 18.76, 26.49], [2.17, 21.24, 28.48], [4.32, 19.99, 30.28], [4.33, 22.43, 31.99], [2.15, 15.05, 44.04], [4.32, 17.3, 44.31], [4.31, 17.3, 41.19], [2.15, 15.05, 41.16], [2.15, 15.06, 38.18], [4.31, 17.31, 37.98], [4.32, 17.36, 34.75], [2.15, 15.11, 35.19], [2.15, 10.55, 44.04], [4.32, 12.8, 44.31], [4.31, 12.8, 41.19], [2.15, 10.55, 41.16], [2.14, 10.57, 38.24], [4.31, 12.81, 37.97], [4.32, 12.83, 34.73], [2.13, 10.4, 35.3], [2.15, 6.05, 44.04], [4.32, 8.3, 44.31], [4.31, 8.3, 41.19], [2.15, 6.05, 41.16], [2.14, 6.02, 38.21], [4.31, 8.28, 38.13], [4.31, 8.23, 35.14], [2.14, 6.04, 35.18], [2.15, 1.54, 44.04], [4.32, 3.79, 44.31], [4.31, 3.8, 41.19], [2.15, 1.54, 41.16], [2.15, 1.56, 38.23], [4.31, 3.79, 38.0], [4.31, 3.77, 34.86], [2.15, 1.54, 35.22], [2.15, 19.56, 44.04], [4.32, 21.8, 44.31], [4.31, 21.81, 41.19], [2.15, 19.55, 41.16], [2.15, 19.54, 38.24], [4.31, 21.82, 38.15], [4.31, 21.88, 35.18], [2.15, 19.7, 35.3]], "largest_force_eV_per_A": 0.066}, "notes_on_the_results": {"warnings": ["The Fermi level has reached r²SCAN's own conduction band, whose carriers hold it back, so the barriers are less sure. The edges are read just behind the relaxed atoms.", "A negative barrier's size isn't reliable, since the edges were corrected after the charge had settled, and the k-mesh misses the band's extremum. It means that there is little or no barrier, and that the other is about the gap."]}, "run_times": ["structure search with the learned potential PET-MAD and D3 (124 atoms): 92 s on 16 vCPUs (AMD EPYC).", "r²SCAN+rVV10 potentials and edges of a bulk crystal in our DFT code (7 atoms): 6 s on 16 vCPUs (AMD EPYC).", "HSE06 band edges of a bulk crystal in our DFT code (7 atoms): 11 s on 16 vCPUs (AMD EPYC).", "r²SCAN+rVV10 relaxation of a slab in our DFT code, 3 runs (40 to 124 atoms): 75 to 1,058 s each on 16 vCPUs (AMD EPYC, Intel Xeon).", "r²SCAN+rVV10 single point of a slab in our DFT code, 3 runs (40 to 124 atoms): 98 to 860 s each on 16 vCPUs (Intel Xeon)."]}